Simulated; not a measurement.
{"capacitor": "A film of wurtzite AlN (0001), 8 cation planes thick, at the polar bulk's lattice, between RuAl(110) electrodes, polarised upwards, with one N vacancy in the outermost layer at the bottom face", "model": "It's a periodic stack at 0 K, which starts as one domain with abrupt, coherent interfaces, though the search may move their outermost anions. One slab of the electrode joins the film's top to the next image's bottom, which shorts the capacitor. The cell's area is 83.3 Å², each plane has 10 of the film's cations, and the electrodes are strained onto it. Unless a change is named, the film starts stoichiometric, in whole bilayers. Polarisation is counted from the flat, layered form's, so it points to the metal-polar face.", "method": "Plane-wave PAW DFT in VASP 6.6.1 at 520 eV, with 2 irreducible k-points, Gaussian smearing of 0.15 eV and no spin. For each face the learned potential PET-MAD proposed structures, from a basin-hopping search of the registry and the outermost atoms' places, at one orientation of the electrode. Where it found several low ones, they were ranked by three DFT steps each, in a film of 6 cation planes whose middle was held as in the bulk. The whole stack's atoms and its third cell vector were then relaxed in r²SCAN+rVV10, with PET-MAD proposing the steps. Every other method is a single point on that structure. In that relaxed stack PET-MAD tried 10 anions to take. After three DFT steps its best starts had 0.30 eV, 0.56 eV, 0.35 eV (from the unrelaxed site) and 0.00 eV over the one that was relaxed in r²SCAN+rVV10, as a neutral cell. The defect repeats every 83 Å² (1.2×10¹⁴ cm⁻²), with its nearest image 5.4 Å away. A defect can trade electrons with the electrodes, and a charged one is then a sheet of charge, which can cost more than a dilute one would. The N goes to N₂ at 0 K, with no zero-point energy or correction of the molecule's binding. Where atoms took each other's sites, the defect is given where it ended. The emptied site is carried with the cation planes beside it. The bands' shifts are those of the electrostatic potential at the cations. A barrier is the distance from the Fermi level to the film's band edge, extrapolated to its outermost cations along the straight line of the electrostatic potential at its middle's atoms, whose slope is the field. In a polar (001) fluorite that line is fitted with a tail from each face, which falls to 31% a plane, so its field is the one that the middle would have without the faces' distortions. r²SCAN+rVV10's edges are those of a crystal that repeats the film's middle, on a Γ-centred mesh and without spin–orbit coupling. A layer's offset is null where it lacks a fifth or more of the bulk's anions.", "known_errors": "These energies have no measured values to be checked against. Faces of nearly the same energy can have very different barriers, and the search can miss a lower one. Between HfO₂, Hf₀.₅Zr₀.₅O₂ and ZrO₂ on one electrode, beyond the usual shift between those films, 30% of the barriers differed by over 0.25 eV (14% of their mean), and the worst by 2.5 eV, which can reverse the change on switching. So such a difference may come from the face that was found, and not from the film or electrode.", "numerical_checks": "The relaxation took 12 DFT points, and left a largest force of 0.022 eV/Å. A single point with spin ended with moments of up to 0.39 µB, on Ru, and an energy 0.028 eV a cell lower.", "doubts": ["The electrode is strained by up to 6.2%."], "the_film's_bulk": {"lattice": "stress-free", "atoms_in_its_cell": 4, "that_cell's_r²SCAN+rVV10_edges_A": [3.101, 3.101, 4.968], "angles_deg": [90.0, 90.0, 120.0], "gaps_eV": {"r²SCAN+rVV10": 4.93, "PBEsol": 4.22, "LDA": 4.32, "RPBE": 4.34, "TASK": 6.01, "HSE06": 5.67}, "the_polar_phase's_r²SCAN+rVV10_polarisation_across_the_film_uC_per_cm2": 135.2, "its_PBEsol_optical_permittivity": 4.7}, "the_electrodes": {"crystal": "CsCl-type RuAl", "face": "RuAl(110)", "r²SCAN+rVV10_bulk_a_b_c_A": [2.981, 2.981, 2.981], "principal_strains_to_fit_the_film_percent": [6.2, 4.0], "atomic_planes": 5, "atoms_in_its_first_plane": {"Al": 6, "Ru": 6}}, "energy_to_make_it_eV": {"r²SCAN+rVV10": 2.46, "PBEsol": 2.12, "LDA": 2.53, "RPBE": 1.64, "the_methods_agree_in_sign": "yes", "PBEsol_on_a_finer_k-mesh": 2.13, "r²SCAN+rVV10_with_spin": 2.48}, "without_the_defect": {"outcome": "It stays polar, with 101% of the bulk's polarisation across its middle.", "r²SCAN+rVV10_barriers_at_the_bottom_and_top_eV": {"for_electrons": [2.66, 3.0], "for_holes": [2.28, 1.93]}, "r²SCAN+rVV10_upward_field_MV_per_cm": 2.0}, "r²SCAN+rVV10_surroundings": {"the_emptied_site": {"height_above_the_bottom_cation_plane_A": -0.46, "its_nearest_atoms_before_A": "Al 1.83; Al 1.85; Al 1.87; Ru 2.15; Al 2.94; Al 2.97; N 2.99; N 3.00", "and_after_A": "Ru 1.70; Al 1.75; Al 1.76; Al 1.81; N 2.87; N 2.89; N 2.90; Al 2.92"}, "electrons_that_the_electrode's_own_atoms_gain_at_the_bottom_and_top_by_Bader": [1.43, -0.08], "cation_planes_from_the_bottom": {"height_A": [0.0, 2.49, 4.97, 7.46, 9.95, 12.44, 14.93, 17.45], "cations'_offset_above_their_layer's_anions_A": [0.55, 0.59, 0.59, 0.59, 0.59, 0.6, 0.59, 0.63], "that_offset_in_the_bulk_A": [0.59, 0.59, 0.59, 0.59, 0.59, 0.59, 0.59, 0.59], "states_at_the_Fermi_level_per_eV_and_cation": [0.0083, 0.00055, 6.1e-05, 1.3e-05, 6.1e-05, 0.00052, 0.0061, 0.016], "cations'_mean_Bader_charge_e": [2.32, 2.4, 2.4, 2.4, 2.4, 2.4, 2.39, 2.2], "that_offset_without_the_defect_A": [0.58, 0.59, 0.59, 0.59, 0.59, 0.59, 0.59, 0.63], "the_defect's_shift_of_the_bands_against_the_Fermi_level_eV": [0.0, 0.02, 0.03, 0.04, 0.05, 0.06, 0.07, 0.03]}}, "r²SCAN+rVV10_structure": {"formula": "N79Al110Ru30", "cell_A": [[0.0, 5.371, 0.0], [-15.503, 0.0, 0.0], [-7.569, 2.044, 30.362]], "only_these_atoms_are_printed": "those within 4.5 Å of the defect", "the_emptied_site_x_y_z_A": [-3.16, 3.59, -0.46], "atoms_x_y_z_A": "Al -3.87 4.76 -4.50; Al -1.46 3.02 -4.38; Ru -4.01 2.13 -4.38; Ru -5.02 0.65 -2.60; Al -5.33 3.43 -2.46; Al -0.42 4.60 -2.41; Al -2.52 1.18 -2.36; Ru -0.26 2.11 -2.29; Ru -2.93 3.75 -2.14; N -6.31 3.47 -0.68; N -15.48 3.72 -0.61; N -1.50 1.02 -0.59; N -4.73 0.81 -0.47; Al -3.11 5.31 -0.11; Al -4.66 2.62 -0.11; Al -1.62 2.85 -0.10; Al -6.26 5.29 -0.01; Al -15.47 0.11 0.07; N -4.67 2.70 1.81; N -3.11 5.37 1.82; N -1.60 2.74 1.83; N -6.26 5.33 1.88; N -0.02 0.04 1.92; Al -4.68 0.89 2.40; Al -1.60 0.94 2.44; Al -6.24 3.55 2.46; Al -3.14 3.60 2.46; Al -0.06 3.61 2.50"}, "notes_on_the_results": {"doubts": ["In this stack, the bottom electrode's plane 1, counted from the film, rearranged, with atoms 0.4 Å (rms) from its crystal's sites.", "In the capacitor that it's compared with, the bottom electrode's plane 1, counted from the film, rearranged, with atoms 0.4 Å (rms) from its crystal's sites."]}, "run_times": ["r²SCAN+rVV10 relaxation of the film's bulk crystal in VASP (4 atoms): 126 s on 32 vCPUs (AMD EPYC).", "r²SCAN+rVV10, PBEsol, LDA, RPBE, TASK band edges of the film's bulk crystal in VASP (4 atoms): 22 s on 32 vCPUs (AMD EPYC).", "HSE06 band edges of the film's bulk crystal in VASP (4 atoms): 49 s on 32 vCPUs (AMD EPYC).", "r²SCAN+rVV10 Berry phases and PBEsol optical permittivity of the film's bulk crystal in VASP (4 atoms): 206 s on 32 vCPUs (Intel Xeon).", "r²SCAN+rVV10 relaxation of an electrode's bulk crystal in VASP (2 atoms): 301 s on 16 vCPUs (AMD EPYC).", "r²SCAN+rVV10 relaxation and single points of a molecule in VASP (2 atoms): 178 s on 16 vCPUs (AMD EPYC).", "search for an interface's structure with the learned potential PET-MAD, 2 runs (140 atoms): 474 to 546 s each on 32 vCPUs (AMD EPYC).", "first relaxation of a capacitor with the learned potential PET-MAD, 3 runs (180 to 220 atoms): 13 to 22 s each on 8 vCPUs (AMD EPYC, Intel Xeon).", "r²SCAN+rVV10 relaxation of a capacitor in VASP, with steps from PET-MAD, 8 runs (180 to 220 atoms): 1,386 to 2,761 s each on 32 vCPUs (AMD EPYC, Intel Xeon).", "search for a defect's site with the learned potential PET-MAD, 2 runs (220 atoms): 64 to 86 s each on 32 vCPUs (Intel Xeon).", "r²SCAN+rVV10 single point of a capacitor in VASP, with Bader charges by critic2, 2 runs (219 to 220 atoms): 778 to 876 s each on 32 vCPUs (AMD EPYC, Intel Xeon).", "PBEsol, LDA, RPBE single points of a capacitor in VASP, 2 runs (219 to 220 atoms): 559 to 592 s each on 32 vCPUs (Intel Xeon).", "PBEsol single point of a capacitor in VASP, 2 runs (219 to 220 atoms): 603 to 792 s each on 32 vCPUs (AMD EPYC).", "r²SCAN+rVV10 single point of a capacitor with spin in VASP, 2 runs (219 to 220 atoms): 2,190 to 2,290 s each on 32 vCPUs (AMD EPYC).", "TASK single point of a capacitor in VASP (220 atoms): 780 s on 32 vCPUs (Intel Xeon).", "r²SCAN+rVV10 band edges and Berry phase of a crystal that repeats the film's middle in VASP (4 atoms): 44 s on 32 vCPUs (AMD EPYC)."]}